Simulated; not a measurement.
{"material": "Pm-3m MgPd(110) on F-43m SiC(110)", "family": "metals on semiconductors and insulators", "design": {"substrate": "SiC", "film": "MgPd", "fit": 1}, "method": "One abrupt interface between two stoichiometric slabs in vacuum, at 0 K, with the film strained to the substrate. Indices are on the axes of each space group's standard setting. Each crystal was relaxed beforehand in r²SCAN+rVV10 in VASP. The learned potential PET-MAD ranked its faces and endings, and with D3 chose the arrangement, and but for magnetic metals and some other magnets set the film's thinning and inner displacements and each slab's far face, which DFT holds as they are. r²SCAN+rVV10 in our DFT code (PAW, 480 eV, dipole correction) relaxed up to 6 Å on each side of the interface, and the same atoms of each slab alone, for up to three pairs of endings. The values are those of the pair with the highest work of separation less the cost of its two cuts, which is the potential's less what the bare slabs gain in DFT. Band edges are those of the unstrained bulk crystals in HSE06, plus any spin–orbit shift from r²SCAN in VASP, lined up by the atoms' potentials in each slab's middle, and followed to the interface along any field there.", "check_against_measurements": {"summary": "The barriers were compared with published measurements on 249 pairs, whatever face was measured and with a pair's two barriers related by its measured gap, and were 0.45 eV off for electrons and 0.53 for holes (root mean square), with the largest misses on wide gaps. Their differences between two substrates under one metal beat predicting none, though for electrons only narrowly without the gaps of over 5 eV, but those between two metals on one substrate didn't: they were 0.44 eV off against 0.38, though 70% of those measured at 0.2 eV or more had the right sign. The works were compared with those of 62 pairs, mostly from liquid drops on ceramics or glass and then raised by 28% (the median by which the solid metals' calculated surface energies exceed their liquids' measured surface tensions), and were 0.76 J/m² too high on average, most of all on nitrides, SiC and diamond, and their differences were worse than predicting none (1.04 against 0.54 J/m²). The dipole is unchecked. Where two metals' barriers were calculated to differ by 0.65 eV or more, the measured difference was typically a third of that, so a ranking of metals is the calculation's, and may not hold in real contacts. The 25 electron barriers that were calculated at 0.6 eV or less, with 1.5 eV or more for holes, were 0.5 eV too low on average. About a fifth of the library was added after this comparison: most of its magnets, ordered alloys and semimetals, every crystal of over 24 atoms, and those with Pr, Nd or a noble gas. Eleven electron barriers with those metals, seven of them Cr's, were then 0.77 eV off, or 0.43 without Cr on BN, which was 2.2 eV too low. Three more were stopped unfinished.", "properties": {"electron barrier": {"bar": "missed, with an error in a change of substrate of 0.63 eV, against a bar of 0.40 and 1.31 for predicting no change", "least_change_taken_as_resolved": "0.65 eV"}, "hole barrier": {"bar": "missed, with an error in a change of substrate of 0.80 eV, against a bar of 0.40 and 1.71 for predicting no change", "least_change_taken_as_resolved": "0.8 eV"}}, "failed": {"a barrier's change between two metals on one substrate": "an error of 0.44 eV, against a bar of 0.40 and 0.38 for predicting no change", "work of separation": "an error in a change of 1.04 J/m², against a bar of 0.45 and 0.54 for predicting no change"}}, "known_limit": "Against measurements of liquid metals on crystals with a gap, this method's works of separation did worse than predicting no change. They are those of ideal, clean faces, and can be many times the measured ones, above all on diamond, SiC and nitrides. Our DFT code often warns that a k-mesh, which is shifted off Γ, lacks the crystal's symmetry. For 107 bulk crystals with that warning, the HSE06 gaps were within 0.1 eV of VASP's. Its effect on the slabs is untested.", "warnings": ["Nothing tests how far the two crystals would react in time, or whether this interface could be grown. Other faces, endings or oxygen contents can give very different values."], "caution": "Some of these results are doubtful; see the notes after them.", "substrate": {"formula": "SiC", "space_group": "F-43m", "lattice_lengths_A": [4.35, 4.35, 4.35], "face": "(110)", "cells_in_the_ending": 1, "outer_planes_before_relaxing": "SiC, SiC at 1.5 Å", "on_the_relaxed_bare_face": "each element's outermost atom lies at a depth of 0.0 Å for C and 0.2 Å for Si", "hse06_gap_eV": 2.22, "r2scan_rvv10_gap_without_spin_orbit_coupling_eV": 1.68, "spin_orbit_coupling_included": false, "bare_ionisation_energy_eV": 6.72, "bare_electron_affinity_eV": 4.49}, "film": {"formula": "MgPd", "space_group": "Pm-3m", "lattice_lengths_A": [3.142, 3.142, 3.142], "face": "(110)", "cells_in_the_ending": 1, "outer_planes_before_relaxing": "MgPd, MgPd at 2.2 Å", "on_the_relaxed_bare_face": "each element's outermost atom lies at a depth of 0.0 Å for Mg and 0.3 Å for Pd", "note": "The lattice lengths are the unstrained crystal's, and the bare levels the strained film's.", "bare_work_function_eV": 4.32}, "fit": "2 cells of MgPd(110) on 2 of SiC(110), with [1-1-1] along [1-1-2], in 26.8 Å² and 72 atoms; the film is strained by −2.1% and −2.1% in the plane and +1.7% along its normal", "values": {"electron_barrier_eV": 0.22, "hole_barrier_eV": 2.01, "work_of_separation_J_per_m2": 2.84, "shortest_distance_across_A": 2.3, "interface_dipole_eV": -0.39}, "standard_errors": {}, "definitions": {"electron_barrier_eV": "The substrate's conduction edge less the Fermi level.", "hole_barrier_eV": "The Fermi level less the substrate's valence edge.", "work_of_separation_J_per_m2": "The energy to part the interface into two relaxed slabs, with the film still strained.", "shortest_distance_across_A": "The shortest distance between an atom of the substrate and one of the film.", "interface_dipole_eV": "How far joining raises the film's levels against the substrate's, from where a common vacuum level puts them."}, "search": ["the learned potential PET-MAD, with D3's dispersion, relaxed 32 placings, and has a work of separation of 3.10 J/m² for this one", "SiC ends, before relaxing and in one cell of its face, in SiC, SiC at 1.5 Å", "MgPd ends, before relaxing and in one cell of its face, in MgPd, MgPd at 2.2 Å"], "other_endings": [], "bonding": "shortest distance across 2.30 Å (Pd–C, the film's atom first); contacts within 1.17 times their covalent radii and 0.7 Å of both atoms' shortest: Pd–C 7.5 per nm² at 2.30 Å, Mg–C 14.9 per nm² at 2.53 Å, Pd–Si 14.9 per nm² at 2.55 Å, Mg–Si 14.9 per nm² at 2.74–2.91 Å", "structure": {"cell_A": [[3.076, 4.35, 0.0], [-3.076, 4.35, 0.0], [0.0, 0.0, 43.2]], "symbols": "Si C Si C Si C Si C Si C Si C Si C Si C Si C Si C Si C Si C Si C Si C Si C Si C Si C Si C Si C Si C Si C Si C Si C Si C Mg Pd Mg Pd Mg Pd Mg Pd Mg Pd Mg Pd Mg Pd Mg Pd Mg Pd Mg Pd Mg Pd Mg Pd", "substrate_atoms": 48, "positions_from_the_learned_potential_A": [[-1.54, 6.3, 6.81], [-0.0, 1.13, 6.58], [-0.0, 0.0, 8.05], [1.54, 3.29, 8.08], [-1.54, 6.52, 9.65], [-0.0, 1.08, 9.63], [-0.0, 0.0, 11.17], [1.54, 3.27, 11.17], [-1.54, 6.53, 12.71], [-0.0, 1.09, 12.71], [-3.08, 4.35, 14.25], [1.54, 3.26, 14.25], [1.54, 2.18, 15.78], [0.0, 1.09, 15.78], [-3.08, 4.35, 17.32], [1.54, 3.26, 17.32], [-1.54, 6.53, 18.85], [0.0, 1.09, 18.86], [0.0, 8.7, 20.38], [1.54, 3.26, 20.4], [-1.54, 6.52, 21.93], [-0.0, 1.11, 21.92], [0.0, 8.65, 23.37], [1.54, 3.25, 23.44], [1.53, 6.3, 6.81], [-0.0, 5.48, 6.58], [-0.0, 4.35, 8.05], [-1.54, 3.29, 8.08], [1.54, 6.52, 9.65], [-0.0, 5.43, 9.63], [-0.0, 4.35, 11.17], [-1.54, 3.27, 11.17], [-1.54, 2.18, 12.71], [-0.0, 5.44, 12.71], [0.0, 4.35, 14.25], [-1.54, 3.26, 14.25], [1.54, 6.53, 15.78], [0.0, 5.44, 15.78], [0.0, 4.35, 17.32], [-1.54, 3.26, 17.32], [-1.54, 2.18, 18.85], [0.0, 5.44, 18.86], [0.0, 4.35, 20.38], [-1.54, 3.26, 20.4], [1.54, 6.52, 21.93], [-0.0, 5.46, 21.92], [0.0, 4.3, 23.37], [-1.54, 3.25, 23.44], [0.01, 8.61, 36.62], [-1.53, 6.43, 36.36], [0.01, 6.43, 34.24], [1.54, 4.26, 34.27], [0.01, 8.61, 32.02], [-1.53, 6.43, 32.02], [0.0, 6.46, 29.76], [1.54, 4.28, 29.8], [0.0, 8.67, 27.6], [-1.53, 6.49, 27.48], [0.0, 6.58, 25.14], [1.54, 4.44, 25.39], [0.01, 4.26, 36.62], [1.54, 6.43, 36.36], [0.01, 2.08, 34.24], [-1.53, 4.26, 34.27], [0.01, 4.26, 32.02], [1.54, 6.43, 32.02], [0.0, 2.11, 29.76], [-1.53, 4.28, 29.8], [0.0, 4.32, 27.6], [1.54, 6.49, 27.48], [0.0, 2.23, 25.14], [-1.53, 4.44, 25.39]], "relaxed_positions_A": [[-1.54, 6.3, 6.81], [-0.0, 1.13, 6.58], [-0.0, 0.0, 8.05], [1.54, 3.29, 8.08], [-1.54, 6.52, 9.65], [-0.0, 1.08, 9.63], [-0.0, 0.0, 11.17], [1.54, 3.27, 11.17], [-1.54, 6.53, 12.71], [0.0, 1.09, 12.71], [-3.08, 4.35, 14.25], [1.54, 3.26, 14.25], [1.54, 2.18, 15.78], [0.0, 1.09, 15.78], [-3.08, 4.35, 17.32], [1.54, 3.26, 17.32], [-1.54, 6.53, 18.86], [0.0, 1.09, 18.86], [0.0, 8.7, 20.39], [1.54, 3.26, 20.4], [-1.54, 6.52, 21.95], [0.0, 1.11, 21.92], [0.0, 8.65, 23.39], [1.54, 3.25, 23.46], [1.53, 6.3, 6.81], [-0.0, 5.48, 6.58], [-0.0, 4.35, 8.05], [-1.54, 3.29, 8.08], [1.54, 6.52, 9.65], [-0.0, 5.43, 9.63], [-0.0, 4.35, 11.17], [-1.54, 3.27, 11.17], [-1.54, 2.18, 12.71], [0.0, 5.44, 12.71], [0.0, 4.35, 14.25], [-1.54, 3.26, 14.25], [1.54, 6.53, 15.78], [0.0, 5.44, 15.78], [0.0, 4.35, 17.32], [-1.54, 3.26, 17.32], [-1.54, 2.18, 18.86], [0.0, 5.44, 18.86], [0.0, 4.35, 20.39], [-1.54, 3.26, 20.4], [1.54, 6.52, 21.95], [0.0, 5.46, 21.92], [0.0, 4.3, 23.39], [-1.54, 3.25, 23.46], [0.0, 8.67, 36.7], [-1.53, 6.5, 36.44], [0.0, 6.49, 34.31], [1.54, 4.32, 34.35], [0.0, 8.67, 32.1], [-1.53, 6.5, 32.1], [0.0, 6.48, 29.82], [1.54, 4.3, 29.85], [0.0, 8.67, 27.64], [-1.53, 6.5, 27.52], [0.0, 6.58, 25.19], [1.54, 4.44, 25.42], [0.0, 4.32, 36.7], [1.54, 6.5, 36.44], [0.0, 2.14, 34.31], [-1.53, 4.32, 34.35], [0.0, 4.32, 32.1], [1.54, 6.5, 32.1], [0.0, 2.13, 29.82], [-1.53, 4.3, 29.85], [0.0, 4.32, 27.64], [1.54, 6.5, 27.52], [0.0, 2.23, 25.19], [-1.53, 4.44, 25.42]], "largest_force_eV_per_A": 0.017}, "notes_on_the_results": {"warnings": ["The slab of SiC carries a field, by which its levels are put 0.15 eV lower at the interface than in its middle. The values are less sure for that.", "Alone, the slab of SiC has states deep in its gap, as a face that isn't fully reconstructed does. Its bare levels, the dipole and the work may therefore be far from a real surface's, and so may the line-up where the crystals hardly bond."]}, "run_times": ["structure search with the learned potential PET-MAD and D3 (72 atoms): 135 s on 16 vCPUs (AMD EPYC).", "r²SCAN+rVV10 potentials and edges of a bulk crystal in our DFT code (2 atoms): 6 s on 16 vCPUs (Intel Xeon).", "HSE06 band edges of a bulk crystal in our DFT code (2 atoms): 8 s on 16 vCPUs (Intel Xeon).", "r²SCAN+rVV10 relaxation of a slab in our DFT code, 3 runs (24 to 72 atoms): 58 to 133 s each on 16 vCPUs (Intel Xeon).", "r²SCAN+rVV10 single point of a slab in our DFT code, 3 runs (24 to 72 atoms): 31 to 114 s each on 16 vCPUs (Intel Xeon)."]}